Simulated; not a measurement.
{"formula": "Ag3PO4", "space_group": "C2/c", "property": "Seebeck coefficient against doping and temperature", "of": {"carriers": "holes"}, "method": {"name": "Boltzmann equation at a constant relaxation time, on HSE06's bands with spin–orbit coupling, as our own script fitted them to its levels and r²SCAN's", "program": "The DFT code and BoltzTraP2 26.3.1", "known_error": "In our tests on 16 doped crystals with gaps under 1 eV in r²SCAN, it missed 66 measured coefficients by 20 μV/K in the median, and nine in ten by under 70."}, "notes": ["BoltzTraP2 interpolated the bands from 242 k-points that symmetry leaves distinct, and misses further points near the edges by about 1 meV.", "Each mass is that of one parabolic band with as many holes and the same conductivity or Seebeck coefficient.", "The values without an axis are for grains of all orientations side by side. In so low a symmetry the axes are the conductivity's principal ones, which are found anew at each doping and temperature.", "While one sign of carrier conducts, the coefficient depends on how the relaxation time changes with energy, and not on its length. The second set of values has scattering in proportion to the density of states, which in doped crystals missed measurements by more, nearly always falling short, and sometimes had the wrong sign.", "The highest power factor is sought among the dopings of 10¹⁷ to 10²¹ per cm³ that give the coefficient the carriers' own sign, and leave the Fermi level within 0.5 eV of the gap.", "Doping only moves the Fermi level in the static crystal's bands, which is crude at 10²¹ per cm³. Phonon drag and polarons are left out, and whether the crystal can be so doped or so heated isn't calculated.", "The remaining notes are on the crystal's structure and ground state.", "r²SCAN puts Cu's and Ag's filled d levels too high, so such a compound's gap is typically 0.8 to 1.5 eV too narrow, and can close."], "caution": "Some of these results are doubtful; see the notes after them.", "structure": {"cell": {"a": 9.996, "b": 4.942, "c": 9.988, "beta": 116.16}, "sites": [["Ag", "4a", 0, 0, 0], ["Ag", "8f", 0.2369, 0.447, 0.0955], ["P", "4e", 0, 0.5084, 0.25], ["O", "8f", 0.084, 0.3278, 0.389], ["O", "8f", 0.1124, 0.312, 0.7224]], "relaxed_in": "r²SCAN", "starting_structure": "a guess, made by putting other elements into another crystal's structure, and relaxing or resizing it with learned potentials"}, "values": {"net_doping_per_cm3": [1e+18, 1e+19, 1e+20, 1e+21], "seebeck_coefficient_microvolt_per_K": {"300 K": [611, 413, 224, 76], "600 K": [699, 501, 304, 120], "900 K": [740, 542, 344, 150]}, "seebeck_coefficient_with_scattering_by_density_of_states_microvolt_per_K": {"300 K": [549, 352, 167, 40], "600 K": [641, 443, 248, 74], "900 K": [689, 491, 294, 105]}, "seebeck_coefficient_by_axis_microvolt_per_K": {"best conducting": {"300 K": [615, 417, 228, 81], "600 K": [703, 504, 308, 120], "900 K": [742, 543, 345, 150]}, "second": {"300 K": [612, 415, 225, 76], "600 K": [699, 501, 305, 119], "900 K": [739, 541, 343, 149]}, "third": {"300 K": [602, 404, 213, 66], "600 K": [690, 492, 296, 118], "900 K": [738, 539, 342, 154]}}, "conductivity_over_relaxation_time_1e18_per_ohm_m_s": {"300 K": [0.018, 0.18, 1.7, 15], "600 K": [0.015, 0.15, 1.5, 13], "900 K": [0.012, 0.12, 1.2, 10]}, "conductivity_over_relaxation_time_by_axis_1e18_per_ohm_m_s": {"best conducting": {"300 K": [0.026, 0.26, 2.5, 23], "600 K": [0.023, 0.23, 2.2, 20], "900 K": [0.019, 0.19, 1.8, 16]}, "second": {"300 K": [0.014, 0.14, 1.4, 12], "600 K": [0.012, 0.12, 1.2, 10], "900 K": [0.0099, 0.099, 0.98, 8.4]}, "third": {"300 K": [0.013, 0.13, 1.3, 9.5], "600 K": [0.01, 0.1, 1.0, 8.2], "900 K": [0.0082, 0.082, 0.8, 6.8]}}, "undoped_seebeck_coefficient_microvolt_per_K": {"900 K": -615}, "undoped_seebeck_coefficient_with_scattering_by_density_of_states_microvolt_per_K": {"900 K": -985}, "undoped_seebeck_coefficient_by_axis_microvolt_per_K": {"best conducting": {"900 K": -584}, "second": {"900 K": -676}, "third": {"900 K": -594}}, "undoped_conductivity_over_relaxation_time_1e18_per_ohm_m_s": {"900 K": 0.00014}, "undoped_conductivity_over_relaxation_time_by_axis_1e18_per_ohm_m_s": {"best conducting": {"900 K": 0.00019}, "second": {"900 K": 0.00013}, "third": {"900 K": 9.1e-05}}, "undoped_carriers_of_each_sign_per_cm3": {"900 K": 2300000000000000.0}, "fermi_level_below_the_valence_band_top_eV": {"300 K": [-0.12, -0.06, 0.01, 0.13], "600 K": [-0.3, -0.18, -0.05, 0.1], "900 K": [-0.5, -0.32, -0.14, 0.07]}, "conductivity_mass_in_electron_masses": {"300 K": [1.6, 1.6, 1.6, 1.9], "600 K": [1.9, 1.9, 1.9, 2.2], "900 K": [2.3, 2.3, 2.3, 2.7]}, "seebeck_mass_in_electron_masses": {"300 K": [2.5, 2.5, 2.5, 2.6], "600 K": [2.5, 2.5, 2.4, 2.2], "900 K": [2.2, 2.2, 2.2, 2.0]}, "highest_power_factor_over_relaxation_time_1e10_W_per_m_K2_s": {"300 K": 11, "600 K": 21, "900 K": 25}, "doping_at_that_power_factor_per_cm3": {"300 K": 4e+20, "600 K": 5e+20, "900 K": 7e+20}, "seebeck_coefficient_at_that_power_factor_microvolt_per_K": {"300 K": 130, "600 K": 170, "900 K": 185}, "gap_of_these_bands_eV": 1.76}, "ground_state": {"method": "r²SCAN", "program": "dft", "energy_above_hull_meV_per_atom": 0, "magnetic_order": "none"}, "notes_on_the_results": {"notes": ["The bands are r²SCAN's, corrected by a fit to HSE06's own levels at 39 k-points. Near the edges the fit misses a point that is left out of it by about 3 meV, on average.", "The bands have a gap of 1.76 eV, against a gap of 0.76 eV in r²SCAN with spin–orbit coupling.", "Within 0.3 eV of their top, the valence bands have maxima at a point near k = (0.01, 0.58, −0.01) (2 valleys). Here k is in the reciprocal axes of the conventional cell. Valleys with a barrier of under 15 meV between them count as one.", "The undoped values hang on the gap, and the coefficient above all on the assumption that electrons and holes have the same relaxation time. At 900 K they hold only for a perfect crystal, since a real one's defects can outnumber so few carriers. At 900 K the coefficient can be tens of μV/K off, since the sums count no state over 18 kT from the Fermi level. At 300 and 600 K the gap is too wide for the sums to give them."]}, "run_times": {"this_property": ["r²SCAN+SOC single point with band energies, 7 runs (16 atoms, 98 k-points): from 19 s (bands at 9 k-points) to 38 s (bands at 82 k-points) on 16 vCPUs (AMD EPYC), summing to 3.3 min.", "Gaussian-process model of a hybrid's correction to the bands, 3 runs: 1 to 2 s each on 4 vCPUs (AMD EPYC), summing to 5 s.", "HSE06+SOC single point with band energies, 4 runs (16 atoms, 25 k-points, light settings): from 54 s to 65 s (both of those: bands at 6 k-points) on 32 vCPUs (AMD EPYC), summing to 4.0 min.", "BoltzTraP2, band interpolation and Boltzmann transport (16 atoms, 7 bands, 242 irreducible k-points): 6 s on 4 vCPUs (AMD EPYC).", "BoltzTraP2, band interpolation and search for valleys (16 atoms, 7 bands, 242 irreducible k-points): 4 s on 4 vCPUs (AMD EPYC).", "Together these used 3.0 vCPU-hours."]}}